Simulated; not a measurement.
{"title": "Ordered monolayers of R–COOH (R = 1H,1H,2H,2H-perfluorodecyl) on bare Ni(111)", "method": "Plane-wave PAW DFT in VASP 6.6.1, at 0 K with no vibrations. rev-vdW-DF2 relaxed the structures, and r²SCAN+rVV10, optB88-vdW and BEEF-vdW are single points on those. The three vdW-DFs use VASP's recommended PAW datasets at 500 eV, and r²SCAN+rVV10 harder ones at 600 eV. The single points have real-space projectors, a dipole correction and on a metal a finer mesh of k-points than the relaxations. Smearing is Gaussian, of 0.15 eV on a metal and otherwise 0.03, and energies are extrapolated to none. At each density, rigid molecules with extended chains were packed from random starts, the learned potential PET-MAD-S with D3 relaxed and varied the best of those, and DFT relaxed the lowest few. The free molecule is the lowest of up to four conformers, with its chain extended. The face is a ferromagnet, with collinear spins.", "known_errors": "This kind of calculation missed our marks against measured monolayers, each of which was compared at its measured density, or else at the one with the lowest energy per molecule. For 33 layers the change of work function was off by 0.5 to 0.6 eV (69 to 87%, by the functional), mostly too negative, which is about as poor as guessing one value. Only 8 of those were measured from a clean face, and there rev-vdW-DF2 was off by 0.4 eV (56%). The tilts of 22 were off by 23° (109%), mostly too large. The thicknesses of 13 were off by 18%, and the densities of 18 by 19%, both mostly too small. The energies are unchecked. A second, harder search of 55 random layers found a packing over 0.1 eV lower for 3 of them, by up to 0.3 eV (16%). It moved their changes of work function, which depend strongly on the packing, by about 0.14 eV (12%) on average, and by up to 1.6 eV. Finer k-points moved 16 layers' energies by at most 0.02 eV (0.3% on average). The layer is a perfect crystal with at most three molecules in its cell, on a flat face. So small a cell can space the heads unevenly, which overstates a layer's crowding. A real layer has disordered chains, domains and pinholes, and may rebuild the face, as thiolates do on Cu, Ag and Au by binding adatoms. The search started from the stated form of the head, with acidic protons free to move, so another form may be lower. No barrier to forming the layer, or to its falling apart, was calculated. The energies leave out the entropy that a gas loses on binding, and any solvent, so they don't by themselves say which density forms. ", "face": {"name": "bare Ni(111)", "made": "The slab was cut from the bulk crystal, with 4 atomic layers. The lowest 2 are held at the bulk's places. It keeps the lattice constants of r²SCAN+rVV10, and was relaxed again in each layer's own cell."}, "molecule": {"formula": "C₁₁H₅F₁₇O₂", "smiles": "OC(=O)CCC(F)(F)C(F)(F)C(F)(F)C(F)(F)C(F)(F)C(F)(F)C(F)(F)C(F)(F)F", "R": "1H,1H,2H,2H-perfluorodecyl"}, "equation": "R–COOH → RCOO* + ½ H₂", "notation": "* marks what is on the face, and a negative energy is downhill from the clean face and the gas. A tilt is from the face's normal, and the thickness runs from the clean face's highest atom to each molecule's highest, both other than H, and is averaged over the cell's molecules. The change of work function is that of the vacuum level over the face, against that under the slab. The change of moment is the whole cell's spin less the clean slab's, and is uncertain by about 0.2 μB, a third of a thiolate's.", "layers": [{"molecules_per_nm²": 3.21, "area_per_molecule_Å²": 31.2, "molecules_in_the_cell": 1, "k_points": "7×9, and 5×6 in r²SCAN+rVV10", "energy_of_the_equation_per_molecule_eV": {"rev-vdW-DF2": -1.48, "r²SCAN+rVV10": -1.97, "optB88-vdW": -2.08, "BEEF-vdW": -1.45}, "energy_per_area_in_rev-vdW-DF2_eV_per_nm²": -4.8, "change_of_work_function_eV": {"rev-vdW-DF2": 0.53, "r²SCAN+rVV10": 0.63, "optB88-vdW": 0.6, "BEEF-vdW": 0.72}, "change_of_moment_per_molecule_μB": {"rev-vdW-DF2": 0.1, "r²SCAN+rVV10": 0.2, "optB88-vdW": 0.1, "BEEF-vdW": 0.1}, "work_function_of_the_clean_slab_eV": {"rev-vdW-DF2": 5.38, "r²SCAN+rVV10": 5.02, "optB88-vdW": 5.38, "BEEF-vdW": 5.28}, "tilt_of_each_tail_degrees": [39], "thickness_Å": 14.1, "gauche_bonds_within_the_cell's_tails": 0, "each_molecule's_bonds_to_the_face_Å": ["O–Ni 1.94, O–Ni 1.94"], "packings_relaxed_with_the_potential": 80, "DFT's_other_packings_above_it_eV_per_molecule": [0.13, 0.18]}, {"molecules_per_nm²": 2.75, "area_per_molecule_Å²": 36.4, "molecules_in_the_cell": 1, "k_points": "7×7, and 5×5 in r²SCAN+rVV10", "energy_of_the_equation_per_molecule_eV": {"rev-vdW-DF2": -1.4, "r²SCAN+rVV10": -1.79, "optB88-vdW": -1.91, "BEEF-vdW": -1.37}, "energy_per_area_in_rev-vdW-DF2_eV_per_nm²": -3.8, "change_of_work_function_eV": {"rev-vdW-DF2": 0.34, "r²SCAN+rVV10": 0.43, "optB88-vdW": 0.4, "BEEF-vdW": 0.52}, "change_of_moment_per_molecule_μB": {"rev-vdW-DF2": 0.1, "r²SCAN+rVV10": 0.4, "optB88-vdW": 0.0, "BEEF-vdW": 0.1}, "work_function_of_the_clean_slab_eV": {"rev-vdW-DF2": 5.36, "r²SCAN+rVV10": 5.01, "optB88-vdW": 5.38, "BEEF-vdW": 5.28}, "tilt_of_each_tail_degrees": [45], "thickness_Å": 13.2, "gauche_bonds_within_the_cell's_tails": 0, "each_molecule's_bonds_to_the_face_Å": ["O–Ni 1.92, O–Ni 1.95"], "packings_relaxed_with_the_potential": 64, "DFT's_other_packings_above_it_eV_per_molecule": [0.0, 0.07]}, {"molecules_per_nm²": 2.4, "area_per_molecule_Å²": 41.6, "molecules_in_the_cell": 1, "k_points": "5×8, and 4×6 in r²SCAN+rVV10", "energy_of_the_equation_per_molecule_eV": {"rev-vdW-DF2": -1.45, "r²SCAN+rVV10": -1.95, "optB88-vdW": -2.03, "BEEF-vdW": -1.35}, "energy_per_area_in_rev-vdW-DF2_eV_per_nm²": -3.5, "change_of_work_function_eV": {"rev-vdW-DF2": 0.35, "r²SCAN+rVV10": 0.41, "optB88-vdW": 0.38, "BEEF-vdW": 0.49}, "change_of_moment_per_molecule_μB": {"rev-vdW-DF2": 0.2, "r²SCAN+rVV10": -0.3, "optB88-vdW": 0.2, "BEEF-vdW": 0.2}, "work_function_of_the_clean_slab_eV": {"rev-vdW-DF2": 5.36, "r²SCAN+rVV10": 5.02, "optB88-vdW": 5.38, "BEEF-vdW": 5.28}, "tilt_of_each_tail_degrees": [57], "thickness_Å": 11.0, "gauche_bonds_within_the_cell's_tails": 0, "each_molecule's_bonds_to_the_face_Å": ["O–Ni 1.93, O–Ni 1.94"], "packings_relaxed_with_the_potential": 78, "DFT's_other_packings_above_it_eV_per_molecule": [0.0, 0.05]}], "between_the_densities": {"molecules_per_nm²_with_the_lowest_energy_per_molecule": {"rev-vdW-DF2": 3.21, "r²SCAN+rVV10": 3.21, "optB88-vdW": 3.21, "BEEF-vdW": 3.21}, "one_density_is_within_0.05_eV_of_the_lowest_in_every_method": true, "energy_of_each_added_molecule_eV": {"from 2.40 to 2.75 per nm²": {"rev-vdW-DF2": -1.0, "r²SCAN+rVV10": -0.7, "optB88-vdW": -1.1, "BEEF-vdW": -1.5}, "from 2.75 to 3.21 per nm²": {"rev-vdW-DF2": -2.0, "r²SCAN+rVV10": -3.0, "optB88-vdW": -3.1, "BEEF-vdW": -2.0}}, "note": "An added molecule's energy is a small difference between two layers, which magnifies their errors several times."}, "structure_of_one_layer": {"molecules_per_nm²": 3.21, "cell_Å": [[-1.225, 6.366, 0.0], [-4.901, 0.0, 0.0], [0.0, 0.0, 42.0]], "atoms_Å": ["Ni -4.90 1.41 1.00 held", "Ni -3.68 0.71 3.00 held", "Ni -3.68 6.38 5.03", "Ni -2.44 5.64 6.99", "Ni -1.23 3.54 1.00 held", "Ni -4.90 2.83 3.00 held", "Ni -3.67 2.12 5.05", "Ni -2.44 1.39 7.14", "Ni -2.45 5.66 1.00 held", "Ni -1.23 4.95 3.00 held", "Ni -4.89 4.23 5.03", "Ni -3.69 3.54 7.14", "Ni -2.45 1.41 1.00 held", "Ni -1.23 0.71 3.00 held", "Ni -6.12 6.36 5.00", "Ni -4.91 5.65 6.99", "Ni -3.68 3.54 1.00 held", "Ni -2.45 2.83 3.00 held", "Ni -1.23 2.11 5.02", "Ni -4.91 1.39 6.98", "Ni -4.90 5.66 1.00 held", "Ni -3.68 4.95 3.00 held", "Ni -2.46 4.23 5.02", "Ni -1.22 3.53 6.97", "O -2.35 1.56 9.07", "C -2.85 2.59 9.65", "O -3.55 3.49 9.08", "C -2.56 2.75 11.13", "C -2.31 4.22 11.49", "C -1.75 4.30 12.90", "F -0.47 3.76 12.92", "F -2.51 3.55 13.76", "C -1.67 5.75 13.47", "F -0.77 6.45 12.70", "F -2.90 6.34 13.31", "C -1.25 5.85 14.98", "F -2.18 5.18 15.73", "F -0.04 5.24 15.12", "C -1.17 7.31 15.56", "F -0.26 8.02 14.83", "F -2.40 7.89 15.42", "C -0.74 7.37 17.07", "F -1.66 6.70 17.82", "F 0.47 6.75 17.19", "C -0.60 8.83 17.64", "F 0.45 9.44 17.03", "F -1.74 9.53 17.37", "C -0.38 8.87 19.20", "F -1.53 8.50 19.83", "F 0.61 8.00 19.54", "C 0.02 10.28 19.75", "F 1.23 10.66 19.30", "F 0.07 10.21 21.10", "F -0.89 11.21 19.39", "H -1.70 2.11 11.38", "H -3.43 2.37 11.69", "H -3.24 4.80 11.42", "H -1.57 4.68 10.81"]}, "run_times": ["rev-vdW-DF2 relaxation of a molecule in VASP, with the learned potential PET-MAD-S choosing the steps, 2 runs (35 atoms): 858 to 1,319 s each on 32 vCPUs (AMD EPYC).", "single points of a molecule in VASP, in rev-vdW-DF2, optB88-vdW, BEEF-vdW (35 atoms): 770 s on 32 vCPUs (Intel Xeon).", "single points of a molecule in VASP, in r²SCAN+rVV10 (35 atoms): 726 s on 32 vCPUs (AMD EPYC).", "rev-vdW-DF2 relaxation of a molecule in VASP, with the learned potential PET-MAD-S choosing the steps (2 atoms): 160 s on 8 vCPUs (AMD EPYC).", "single points of a molecule in VASP, in rev-vdW-DF2, optB88-vdW, BEEF-vdW (2 atoms): 206 s on 8 vCPUs (AMD EPYC).", "single points of a molecule in VASP, in r²SCAN+rVV10 (2 atoms): 183 s on 8 vCPUs (AMD EPYC).", "search over packings with the learned potential PET-MAD-S and D3, 3 runs (58 to 66 atoms): 431 to 485 s each on 16 vCPUs (AMD EPYC).", "rev-vdW-DF2 relaxation in VASP, with the learned potential PET-MAD-S choosing the steps, 11 runs (58 to 66 atoms): 2,800 to 33,664 s each on 32 vCPUs (AMD EPYC, Intel Xeon).", "rev-vdW-DF2 relaxation in VASP, with the learned potential PET-MAD-S choosing the steps, 7 runs (24 to 32 atoms): 1,903 to 5,728 s each on 16 vCPUs (AMD EPYC).", "single points in VASP, in rev-vdW-DF2, optB88-vdW, BEEF-vdW, with spin, 8 runs (24 to 66 atoms): 3,280 to 13,162 s each on 32 vCPUs (AMD EPYC, Intel Xeon).", "single points in VASP, in r²SCAN+rVV10, with spin, 6 runs (24 to 66 atoms): 6,404 to 35,278 s each on 32 vCPUs (AMD EPYC, Intel Xeon)."]}